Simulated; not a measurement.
{"formula": "Pb2MoO3F4", "space_group": "Cc", "property": "orbital make-up of the electronic states", "method": {"name": "r²SCAN, with Löwdin's projections of the states", "program": "our DFT code", "known_error": "In our tests on 61 crystals, our DFT code and VASP agreed within 0.05 eV on a centre and 1 point on a share nine times in ten, but another choice of orbitals often changes a share by 10 to 60% of itself, and typically moves a centre by 0.1 eV, or by 0.3 for an early metal's d and 0.7 for a metal's p."}, "notes": ["Our DFT code projects the states on free atoms' orbitals, made orthogonal by Löwdin's method, and our own script averages over energy, so counts and shares are approximate.", "A shell's centre is the mean energy of the middle 80% of its filled states, over all its element's atoms, and its marks are the means around their 10% and 90% points. Its count includes its share of the bonds, so a formally empty shell has one too.", "What a shell has below the lowest energy that is counted, as in the 2s bands of N, O and F, is left out, so its count can be short.", "Energies are from the valence-band top, and states are counted down to −12 eV, or −17 for Pb 6s. A shell may have gaps between its marks, so its centre is a mean and needn't be a level. Weight in a distant band can pull a mark far out, and the centre too.", "The shares of the highest filled and the lowest empty state are means over any states that are degenerate with them. Those within 0.3 eV can differ, since a flatter band nearby can outweigh that state.", "The rest of the states lies in shells that aren't named, such as most elements' outer s, or in no orbital, as between the atoms. Most metals' empty p shells aren't projected on, so their neighbours' counts and shares take in part of that weight.", "These states are calculated without spin–orbit coupling, which would split Pb 6p.", "The remaining notes are on the crystal's structure and ground state.", "In a wide-gap oxide of Ti, V, Nb, Ta, Mo or W, the gap in r²SCAN is typically 0 to 15% below the measured edge of absorption, by our tests."], "structure": {"cell": {"a": 10.951, "b": 9.355, "c": 7.11, "beta": 126.77}, "sites": [["Pb", "4a", 0, 0.1093, 0], ["Pb", "4a", 0.222, 0.2941, 0.7406], ["Mo", "4a", 0.4112, 0.0366, 0.6003], ["O", "4a", 0.0918, 0.4027, 0.2272], ["O", "4a", 0.3002, 0.1801, 0.4271], ["O", "4a", 0.39, 0.0686, 0.8409], ["F", "4a", 0.0024, 0.3334, 0.7557], ["F", "4a", 0.0238, 0.1353, 0.4404], ["F", "4a", 0.2067, 0.0972, 0.9497], ["F", "4a", 0.3455, 0.4394, 0.0999]], "relaxed_in": "r²SCAN", "starting_structure": "a guess, made by putting other elements into another crystal's structure, and relaxing or resizing it with learned potentials"}, "values": {"filled_shells": {"Pb 6s": {"electrons_per_atom": 1.9, "centre_eV": -4.22, "lower_mark_eV": -6.4, "upper_mark_eV": -0.2}, "Pb 6p": {"electrons_per_atom": 0.7, "centre_eV": -2.84, "lower_mark_eV": -4.5, "upper_mark_eV": -0.9}, "Mo 4d": {"electrons_per_atom": 3.3, "centre_eV": -3.87, "lower_mark_eV": -5.4, "upper_mark_eV": -1.9}, "O 2p": {"electrons_per_atom": 4.7, "centre_eV": -2.13, "lower_mark_eV": -4.7, "upper_mark_eV": -0.6}, "F 2p": {"electrons_per_atom": 5.6, "centre_eV": -2.31, "lower_mark_eV": -4.5, "upper_mark_eV": -0.9}}, "shares_within_0.3_eV_of_the_valence_band_top_percent": {"F 2p": 43, "Pb 6s": 26, "O 2p": 26, "Pb 6p": 3, "Mo 4d": 2, "the rest": 1}, "shares_within_0.3_eV_of_the_conduction_band_bottom_percent": {"Mo 4d": 63, "O 2p": 26, "Pb 6p": 4, "F 2p": 3, "the rest": 3}, "shares_of_the_highest_filled_state_percent": {"O 2p": 35, "F 2p": 34, "Pb 6s": 25, "Pb 6p": 2, "Mo 4d": 2, "the rest": 1}, "shares_of_the_lowest_empty_state_percent": {"Mo 4d": 66, "O 2p": 24, "F 2p": 4, "Pb 6p": 3, "the rest": 4}}, "ground_state": {"method": "r²SCAN", "program": "our DFT code", "energy_above_hull_meV_per_atom": 0, "magnetic_order": "none"}, "run_times": {"this_property": ["Our DFT code, r²SCAN single point with density of states (20 atoms, 80 k-points, 810-point k-mesh for the density of states): 1.8 min on 16 vCPUs (Intel Xeon)."]}}